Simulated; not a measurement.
{"series": "Wet etching of SiH(SiH₃)₂–SiH₃ by H₂O₂, as an oxidant", "what_changes": "the number of explicit waters", "about": "These values are gathered from the members' own records, and the series may have further members that aren't given here. A pair of members is compared in the methods that have both. The methods disagree on it if two put it in opposite orders, each by more than any stated margin, and it's otherwise too close to tell if one is within that margin. Signs are counted likewise. A percentage is null where the mean size is within the margin. Agreement between methods doesn't show that they're right.", "quantities": [{"quantity": "the free-energy barrier at 25 °C, in kJ/mol, as the largest rise from the separate reactants, their complex or an intermediate", "methods_and_checks": ["Each cluster is a free molecule, whose name gives the bond that breaks after a dash, or as atoms 1 and 2 of its SMILES, and one step's rate isn't a film's etch rate. The functionals' values are def2-TZVPD single points by PySCF 2.15.1, in SMD water unless another continuum is named, on B3LYP-D4's structures, which a learned potential proposed, and with B3LYP-D4's vibrations. Any CCSD(T) is Psi4 1.11's DLPNO, with MP2's correction to the basis limit and ωB97M-V's solvation. The separate reactants are the cluster alone, and the etchant with its waters, each at 1 mol/L but for water, which is pure. Every method's barrier is along the path whose top is the lowest found by ωB97M-V, though it may start from a minimum beside that path, and every method's highest free energy is on that same path, which needn't be the lowest by the other methods. These calculations missed their check against measurements. ωB97M-V's barriers are 13 kJ/mol (17%) off on average for molecules in water, and order 49 of 53 clearly different pairs rightly, but its differences are about as far off as the measured ones are large. Against films' etch rates it's 27 kJ/mol (30%) off for Si, Ge and their compounds, and 44 (54%) too low for metals' oxides. It orders only 24 of 35 clear pairs of films rightly, and wrongly makes nitride faster than silica in dilute HF, and Ge slower than Si in H₂O₂.", "In our oxidations by peroxides, ωB97M-V is on average 14 kJ/mol (about 12% of the barrier) above CCSD(T) at 100 highest saddles whose O–O is over 1.7 Å, by up to 49, but on average level with it at 292 shorter ones. So a barrier with a long O–O is probably too high, and its choice between two mechanisms with unlike O–O lengths is unreliable.", "The products' complex is the lowest oxidised form that was found, which may lie further steps beyond the last saddle."], "members": [{"member": "no further water molecules", "note": "Oxidation in one step. Its record lists a doubt.", "ωB97M-V": 159.4, "LC-ωPBE-D3(BJ)": 176.1, "ωB97M-V in C-PCM": 169.1}, {"member": "1 further water molecule", "note": "Oxidation in several steps.", "ωB97M-V": 138.9, "PBE0-D3(BJ)": 142.1, "LC-ωPBE-D3(BJ)": 149.5, "ωB97M-V in C-PCM": 151.2}, {"member": "2 further water molecules", "note": "Oxidation in several steps.", "ωB97M-V": 136.6, "PBE0-D3(BJ)": 132.8, "LC-ωPBE-D3(BJ)": 156.8, "CCSD(T)": 144.2, "ωB97M-V in C-PCM": 146.5}, {"member": "3 further water molecules", "note": "Oxidation in several steps.", "ωB97M-V": 132.2, "PBE0-D3(BJ)": 118.8, "r²SCAN-D4": 86.1, "LC-ωPBE-D3(BJ)": 152.5, "CCSD(T)": 137.5, "ωB97M-V in C-PCM": 139.4}, {"member": "4 further water molecules", "note": "Oxidation in several steps.", "ωB97M-V": 134.9, "PBE0-D3(BJ)": 120.0, "r²SCAN-D4": 91.4, "LC-ωPBE-D3(BJ)": 157.3, "ωB97M-V in C-PCM": 144.7}, {"member": "6 further water molecules", "note": "Oxidation in several steps.", "ωB97M-V": 122.7, "PBE0-D3(BJ)": 107.7, "r²SCAN-D4": 80.7, "LC-ωPBE-D3(BJ)": 144.3, "ωB97M-V in C-PCM": 129.4}]}, {"quantity": "the path's highest free energy above the separate reactants at 25 °C, in kJ/mol", "methods_and_checks": ["Each cluster is a free molecule, whose name gives the bond that breaks after a dash, or as atoms 1 and 2 of its SMILES, and one step's rate isn't a film's etch rate. The functionals' values are def2-TZVPD single points by PySCF 2.15.1, in SMD water unless another continuum is named, on B3LYP-D4's structures, which a learned potential proposed, and with B3LYP-D4's vibrations. Any CCSD(T) is Psi4 1.11's DLPNO, with MP2's correction to the basis limit and ωB97M-V's solvation. The separate reactants are the cluster alone, and the etchant with its waters, each at 1 mol/L but for water, which is pure. Every method's barrier is along the path whose top is the lowest found by ωB97M-V, though it may start from a minimum beside that path, and every method's highest free energy is on that same path, which needn't be the lowest by the other methods. These calculations missed their check against measurements. ωB97M-V's barriers are 13 kJ/mol (17%) off on average for molecules in water, and order 49 of 53 clearly different pairs rightly, but its differences are about as far off as the measured ones are large. Against films' etch rates it's 27 kJ/mol (30%) off for Si, Ge and their compounds, and 44 (54%) too low for metals' oxides. It orders only 24 of 35 clear pairs of films rightly, and wrongly makes nitride faster than silica in dilute HF, and Ge slower than Si in H₂O₂.", "In our oxidations by peroxides, ωB97M-V is on average 14 kJ/mol (about 12% of the barrier) above CCSD(T) at 100 highest saddles whose O–O is over 1.7 Å, by up to 49, but on average level with it at 292 shorter ones. So a barrier with a long O–O is probably too high, and its choice between two mechanisms with unlike O–O lengths is unreliable.", "The products' complex is the lowest oxidised form that was found, which may lie further steps beyond the last saddle."], "members": [{"member": "no further water molecules", "ωB97M-V": 159.4, "LC-ωPBE-D3(BJ)": 176.1, "ωB97M-V in C-PCM": 169.1}, {"member": "1 further water molecule", "ωB97M-V": 138.9, "PBE0-D3(BJ)": 142.1, "LC-ωPBE-D3(BJ)": 149.5, "ωB97M-V in C-PCM": 151.2}, {"member": "2 further water molecules", "ωB97M-V": 136.6, "PBE0-D3(BJ)": 132.8, "LC-ωPBE-D3(BJ)": 156.8, "CCSD(T)": 144.2, "ωB97M-V in C-PCM": 146.5}, {"member": "3 further water molecules", "ωB97M-V": 132.2, "PBE0-D3(BJ)": 118.8, "r²SCAN-D4": 86.1, "LC-ωPBE-D3(BJ)": 152.5, "CCSD(T)": 137.5, "ωB97M-V in C-PCM": 139.4}, {"member": "4 further water molecules", "ωB97M-V": 134.9, "PBE0-D3(BJ)": 120.0, "r²SCAN-D4": 91.4, "LC-ωPBE-D3(BJ)": 157.3, "ωB97M-V in C-PCM": 144.7}, {"member": "6 further water molecules", "ωB97M-V": 122.7, "PBE0-D3(BJ)": 107.7, "r²SCAN-D4": 80.7, "LC-ωPBE-D3(BJ)": 144.3, "ωB97M-V in C-PCM": 129.4}]}]}